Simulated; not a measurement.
{"series": "Ta clusters on hydroxylated monoclinic HfO₂(-111), with 2.3 terminal OH and 2.3 bridging OH per nm²", "what_changes": "the number of atoms", "about": "These values are gathered from the members' own records, and the series may have further members that aren't given here. A pair of members is compared in the methods that have both. The methods disagree on it if two put it in opposite orders, each by more than any stated margin, and it's otherwise too close to tell if one is within that margin. Signs are counted likewise. A percentage is null where the mean size is within the margin. Agreement between methods doesn't show that they're right.", "quantities": [{"quantity": "energy per atom over the bulk metal, in eV", "methods_and_checks": ["Slab DFT in our DFT code, on the lowest flat and heaped clusters that a search with learned potentials and DFT found. Each semilocal method relaxed those, and any hybrid's or VASP's values are single points. A positive binding is a gain. One that breaks or much stretches a bond of the slab counts as reacted, and is used only where no other was found, or where most clusters react. A cluster is heaped if an atom sits on top of others, or stands over 1.2 Å above one and clearly further from the slab, so an upright one counts. Any other is called flat, and can be tilted, puckered or even three-dimensional. Either may be a saddle. This method missed our own marks against measurements. In r²SCAN+rVV10, dimers' binding on metals had a median error of 47% (0.09 eV; always guessing the measured median gives 34%), too strong in 6 of 14, with the right sign in 10 of 11 changes over 0.1 eV. Lone atoms' binding, nearly all on metals, had a median error of 26% (0.53 eV; always guessing the measured median gives 15%), too strong in 21 of 26, with the right sign in 48 of 62 changes over 0.1 eV. Whether the flat cluster of six is the lower gave the observed wetting in 50 of 59 pairs, and wrongly said 'wets' in 9 and 'does not wet' in 0, while guessing that metals alone are wetted gets 50. No nitride, silica or passivated face was among these. The search can miss a form's lowest cluster, and the slab, its mesh or a sheet's cell can be too small. A search of twice the effort from another seed, on 25 random pairs whose surface mostly stays intact, ended over 0.1 eV lower for 8 of 129 structures and as much higher for 1 (by at most 1.2 eV, or 11% of that one's binding against free atoms). It found 6 forms that the first hadn't, and missed 3. With a denser mesh (and a metal one layer thicker) or a wider sheet, the binding per atom of 12 clusters of four against free atoms moved by at most 0.09 eV (2%). Heaped less flat moved by at most 0.11 eV (10% of its mean size), but for one case whose new search missed the lowest heap, by 2.0 eV."], "members": [{"member": "2 atoms", "note": "The surface reacts, and a lower structure may well have been missed.", "r²SCAN+rVV10": 2.85, "PBEsol": 2.81, "rev-vdW-DF2": 2.73}, {"member": "3 atoms", "note": "The surface reacts, and a lower structure may well have been missed.", "r²SCAN+rVV10": 2.03, "PBEsol": 2.16, "rev-vdW-DF2": 1.92}], "agreement": {"margin": 0.04, "all methods": {"on_each_member's_sign": {"agree": 2, "disagree": 0}, "on_each_pair's_order": {"agree": 1, "disagree": 0}}, "PBEsol against r²SCAN+rVV10": {"on_each_member's_sign": {"agree": 2, "disagree": 0}, "on_each_pair's_order": {"agree": 1, "disagree": 0}, "mean_difference": 0.045, "mean_absolute_difference_as_percent_of_the_mean_size": 3.5, "mean_absolute_difference_in_changes_between_members_as_percent_of_their_mean_size": 20.7}, "rev-vdW-DF2 against r²SCAN+rVV10": {"on_each_member's_sign": {"agree": 2, "disagree": 0}, "on_each_pair's_order": {"agree": 1, "disagree": 0}, "mean_difference": -0.115, "mean_absolute_difference_as_percent_of_the_mean_size": 4.7, "mean_absolute_difference_in_changes_between_members_as_percent_of_their_mean_size": 1.2}}}]}